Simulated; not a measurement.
{"reaction": "MoH2Cp2 + Si(O)(OSiH3)2 → MoH(OSiH(OSiH3)2)Cp2", "site": "Si(O)(OSiH3)2 stands for a silanone, which is an Si=O. The surface is silica.", "what": "Addition across Si=O. It breaks Mo–H, and makes Mo–O and Si–H.", "abbreviations": {"Cp": "cyclopentadienyl, C5H5"}, "about": "In area-selective deposition, unwanted growth often starts at a few sites or flaws of the surface that should stay bare. This is one first reaction at such a site, of a precursor, a fragment of one, an inhibitor, a co-reactant or a by-product. The second reactant is a small molecule that stands for one site of a surface, and its other groups only cap the bonds that would go on into the solid. It's free in the gas, so it lacks the solid's stiffness, crowding and neighbouring sites, and a cap that bends round and binds can set a value or a trend. Each molecule is taken as a monomer, though some dimerise, as many of Al's do. The entropies and rates are those of two free molecules, so they don't give a chance of sticking to a surface. The reaction was listed by rule, so the same pair may react faster in another way, and its molecules may never have been made. A complex may be held by a cap, and needn't be the lowest. Formulas show which atoms were joined at the start, and no multiple bonds.", "method": {"program": "PySCF 2.15.1, in Gaussian basis sets with density fitting. Elements beyond Kr have scalar-relativistic core potentials, and lighter ones no relativity.", "search": "The learned potential OrbMol-v2 searched each molecule's shapes, conformers and spins. It sought the path from random guesses with the bonds half made, and by drawing the free molecules together, and followed each saddle down on both sides. Isomers of one complex are taken to interconvert freely.", "structures": "The lowest few forms of each molecule and the lowest path's saddles were relaxed in ωB97X-D3(BJ), in def2-TZVP with def2-SVP on C and H. So were that path's intermediates, and the reactants' complex and the deepest one where the potential binds them by over 34 kJ/mol, in one whole spin. That functional also gave the harmonic vibrations (by finite differences), the dipoles, the Mayer bond orders and the Hirshfeld charges, whose free atoms are spherical, spin-restricted Hartree–Fock ones.", "energies": "Single points on those structures in def2-TZVPD, with no counterpoise correction. ωB97M-V is the main method, and each molecule has the spin that is lowest in it. Open shells are unrestricted, and so is a singlet saddle, pair's complex or molecule with a partly filled d shell, where ωB97X-D3(BJ) finds that lower. Those states were tested for stability only in that functional, from which the others start. The d⁰ molecules of Cr, Ru and Os were tested too, unless a doubt says otherwise, but are taken as open shells only where all four functionals prefer that by 8 kJ/mol or more, since exact exchange favours it. Other singlet molecules are restricted and untested. r²SCAN has no exact exchange, and usually puts barriers too low. Spin–orbit coupling is left out, but for the levels of free O, OH and halogen atoms, which are from separate first-order PBE0 runs in our DFT code.", "thermal_terms": "Ideal gases at 1 bar, of rigid rotors with unscaled harmonic vibrations, each in one conformer. The entropy of modes under about 100 cm⁻¹ is damped by Grimme's formula. All the methods share these terms.", "rates": "Transition-state theory from the free reactants over each saddle, with Eckart's tunnelling. That is in series with their meeting, as hard spheres 5 Å across, and with the products' parting, by detailed balance with such a meeting (or for a single product, with its falling apart at kT/h). They're forward rates, in the limit of high pressure, with any complex in a steady state. An error of 10 kJ/mol changes one eightfold at 300 °C. The shared entropies' error can be tenfold too, and isn't in the spread."}, "known_errors": ["Against measurements on small molecules, ωB97M-V missed three of our five marks. Its reaction enthalpies are off by 7 kJ/mol on average (8%) in 27 cases with no transition metal, which passed, and by 20 (24%) in 14 with one, which missed. Its 16 rates of abstraction are off threefold on average, which passed. Its 12 other rates are off twentyfold, and their changes between like cases by 106%, which missed. The worst are its only two of transition metals: Ti(NMe2)4 with NH3 is ten million times too slow, for no known reason, and Fe(CO)4 with H2, which changes spin, 20,000 times too fast. Its 20 activation energies are off by 7 kJ/mol (42%), which missed. In that order CCSD(T), which lacks that Ti case, is off by 6%, 16%, elevenfold, eightfold and 21%. Four more cases have no calculated rate. Nearly all the rates are of silanes and germanes, and none is of Mo, W, Ru, Rh or Ir, nor of an exchange between centres, a silylation, an addition to an oxo or a transfer of O.", "In 47 random cases with a rate, most of them small, a separate search from other random starts gave one over ten times higher in 1 (2%), by 300,000 times, and over ten times lower in 2.", "DFT refines only the potential's lowest saddle for a stage, unless that fails. ", "No site's model was checked against a measurement on a surface. So a small difference between two sites may be chance."], "molecules": {"MoH2Cp2": {"spin": "singlet", "reacting_bonds": ["Mo–H 1.67 Å, order 0.84"], "charges_e": ["Mo +0.35"], "dipole_D": 1.38, "symmetry_number": 2}, "Si(O)(OSiH3)2": {"spin": "singlet", "dipole_D": 2.97, "symmetry_number": 2}, "MoH(OSiH(OSiH3)2)Cp2": {"spin": "singlet", "reacting_bonds": ["Mo–O 2.08 Å, order 0.61", "Si–H 1.48 Å, order 0.97"], "charges_e": ["Mo +0.51", "Si +0.47"], "dipole_D": 4.79, "symmetry_number": 1}}, "the_parted_bond_in_the_product": "Mo–H 4.52 Å, order 0.00", "reaction_enthalpy_at_298_K_kJ_mol": {"ωB97M-V": -201.6, "PW6B95-D3(BJ)": -207.9, "PBE0-D3(BJ)": -201.4, "r²SCAN-D4": -201.3, "range": "6.6 kJ/mol, 3% of their mean size", "signs": "agree"}, "of_which_zero_point_kJ_mol": 11.0, "reaction_entropy_at_298_K_J_mol_K": -199.0, "ωB97M-V_reaction_free_energy_at_1_bar_kJ_mol": {"100 °C": -127.2, "200 °C": -107.2, "300 °C": -87.5, "400 °C": -67.9}, "paths": [{"whole_spin": "singlet", "tries": 296, "path": "The lowest found. A lower one may exist.", "stages": [{"saddle_between": "the reactants' complex and the product, by descents on the potential, whose saddle is like this one", "imaginary_mode_cm-1": "409i", "enthalpy_over_the_free_reactants_at_298_K_kJ_mol": {"ωB97M-V": -31.0, "PW6B95-D3(BJ)": -42.7, "PBE0-D3(BJ)": -36.4, "r²SCAN-D4": -37.3, "range": "11.7 kJ/mol, 32% of their mean size", "signs": "agree"}, "of_which_zero_point_kJ_mol": 4.9, "entropy_at_298_K_J_mol_K": -192.9, "parting": ["Mo–H 2.28 Å, order 0.23"], "forming": ["Mo–O 2.75 Å, order 0.23", "Si–H 1.52 Å, order 0.73"], "other_bonds_between_the_two": ["Mo–Si 3.06 Å, order 0.20"], "charge_on_the_first_reactants_atoms_e": 0.55, "structure_Å": "Mo 0.00 0.00 0.00; C -1.63 -1.66 -0.02; H -2.67 -1.41 -0.23; C -1.02 -1.64 1.26; H -1.53 -1.46 2.20; C 0.37 -1.90 1.09; H 1.10 -2.01 1.89; C 0.59 -2.11 -0.32; H 1.53 -2.41 -0.77; C -0.65 -1.94 -1.01; H -0.83 -1.98 -2.08; C 1.20 1.10 -1.60; H 0.97 0.97 -2.66; C 2.05 0.29 -0.79; H 2.68 -0.52 -1.14; C 2.00 0.78 0.56; H 2.58 0.42 1.41; C 1.14 1.93 0.56; H 0.90 2.56 1.41; C 0.66 2.10 -0.76; H -0.09 2.83 -1.07; H -1.87 1.22 0.45; H -0.36 0.52 1.52; O -1.76 0.68 -2.00; Si -2.58 1.39 -0.88; O -4.09 0.80 -0.60; Si -5.03 -0.05 -1.64; H -6.40 -0.13 -1.06; H -4.51 -1.44 -1.81; H -5.11 0.60 -2.98; O -2.72 3.03 -1.03; Si -2.61 3.92 -2.40; H -3.45 3.37 -3.49; H -3.08 5.30 -2.09; H -1.20 4.00 -2.87"}], "lowest_complexes_found": [{"what": "the reactants' complex", "enthalpy_over_the_free_reactants_at_298_K_kJ_mol": {"ωB97M-V": -108.8, "PW6B95-D3(BJ)": -115.7, "PBE0-D3(BJ)": -115.6, "r²SCAN-D4": -107.0, "range": "8.7 kJ/mol, 8% of their mean size", "signs": "agree"}, "entropy_at_298_K_J_mol_K": -206.3, "parting": ["Mo–H 1.69 Å, order 0.65"], "forming": ["Mo–O 3.47 Å, order 0.03", "Si–H 1.86 Å, order 0.24"], "other_bonds_between_the_two": ["Mo–Si 2.70 Å, order 0.48"], "charge_on_the_first_reactants_atoms_e": 0.61}]}], "rates": {"°C": [100, 200, 300, 400], "log10_rate_constant_cm3_per_molecule_and_s": {"ωB97M-V": [-12.2, -13.1, -13.6, -13.9], "PW6B95-D3(BJ)": [-10.6, -11.8, -12.5, -13.0], "PBE0-D3(BJ)": [-11.5, -12.5, -13.1, -13.5], "r²SCAN-D4": [-11.4, -12.4, -13.0, -13.4], "range": [1.6, 1.3, 1.1, 0.9]}, "ωB97M-V_log10_chance_per_collision": [-2.6, -3.5, -4.0, -4.4], "ωB97M-V_limited_at_300_°C_by": "a saddle", "ωB97M-V_tunnelling_factor_at_the_highest_saddle": [1.0, 1.0, 1.0, 1.0]}, "doubts": ["Some of these results are doubtful; see the notes after them."], "notes_on_the_results": {"doubts": ["Its highest saddle lies below the free reactants in electronic energy, where transition-state theory overstates the rate. No barrier was sought on the way into the complex before it."]}, "run_times": ["search over shapes, conformers and spins, with the learned potential OrbMol-v2, 2 runs (12 to 23 atoms): 47 to 127 s each on 4 vCPUs (AMD EPYC, Intel Xeon).", "ωB97X-D3(BJ) relaxations and vibrations, and single points in four functionals, in PySCF, 2 runs (12 to 23 atoms): 532 to 2,501 s each on 8 vCPUs (AMD EPYC).", "search over shapes, conformers and spins, with the learned potential OrbMol-v2 (35 atoms): 680 s on 16 vCPUs (AMD EPYC).", "ωB97X-D3(BJ) relaxations and vibrations, and single points in four functionals, in PySCF (35 atoms): 11,878 s on 32 vCPUs (Intel Xeon).", "search for a reaction's path, with the learned potential OrbMol-v2, 2 runs (35 atoms): 3,492 to 3,926 s each on 16 vCPUs (AMD EPYC).", "ωB97X-D3(BJ) saddle search and vibrations, and single points in four functionals, in PySCF (35 atoms): 8,022 s on 32 vCPUs (AMD EPYC).", "ωB97X-D3(BJ) relaxation of a complex, its vibrations, and single points in four functionals, in PySCF (35 atoms): 6,401 s on 32 vCPUs (AMD EPYC).", "search for forms with a further donor on the metal, with the learned potential OrbMol-v2 (35 atoms): 97 s on 8 vCPUs (AMD EPYC)."]}